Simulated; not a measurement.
{"property": "how strain changes a point defect's energies", "host": "germanium", "formula": "Ge", "defect": "P on a site of Ge paired with an interstitial H", "symbol": "P_Ge–H_i", "method": "Plane-wave PAW DFT, in a supercell of 256 sites with one k-point away from Γ, Gaussian smearing of 0.01 eV and no symmetry, at 0 K and without vibrations, dispersion or spin–orbit coupling. Each charge starts from its own lowest site, structure and spin, which a search of many sites, rebonded shapes and random moves had found in r²SCAN and HSE06, without strain and with an older build. HSE06 relaxed the atoms to 0.005 eV/Å without strain, and to 0.01 at each strain of the series. DD-r²SCAN and r²SCAN each moved the atoms again, without strain. Each method has its own lattice and elastic constants, and its cutoff's middle is 510 eV in HSE06, 570 eV in DD-r²SCAN and 570 eV in r²SCAN. DD-r²SCAN is a dielectric-dependent global hybrid on r²SCAN, whose 5.8% of exact exchange is the inverse of r²SCAN's optical permittivity. Each relaxed cell was searched for lower electronic states. A strained one starts from the unstrained structure and magnetic order, so another form may come lower under strain. Dipoles come from the stress less the perfect supercell's, averaged over the defect's own symmetry.", "known_error": "Against measurements, and as a share of their mean size, HSE06 missed the volumes of 12 dopants in Si, Ge, GaAs and diamond by 20% on average, the pressure shifts of 16 levels in Si, Ge, GaAs and InP by 19%, and the traceless dipoles of 6 defects in Si and diamond by 26%, with every clear sign right. Most of those levels' shifts are largely the band's own. No other host was checked, and so no oxide or nitride.", "definitions": "Strain and stress are positive in tension. The conventional cell's a lies along x and its b in the plane of x and y, and tensors are listed as xx, yy, zz, yz, xz and xy. The elastic dipole is minus the formation energy's slope in the strain, with the atoms' chemical potentials fixed. The relaxation volume is that energy's slope in the pressure, where 1 Å³ is 6.24 meV/GPa. It's the crystal's change of volume at a fixed number of sites. An atom's listed neighbours are only its nearest, and may leave out bonds that are over about a tenth longer. Germanium's gap and conduction edge are taken at L, as in the real crystal, though a method can put Γ lower. Under biaxial strain the crystal is a film on the named plane with a free face, and under uniaxial stress a bar along the named direction with free sides, both by linear elasticity. Slopes are for the printed orientation under each equivalent plane or direction. The series takes at each sign the one that lowers the energy most, as if the defect could turn.", "notes": ["In this host relaxation volumes, and the slopes that follow from them, depend on the supercell's size. In r²SCAN a larger supercell changed 9 of 13 tested states' relaxation volumes in this host by 12 to 36%."], "host_crystal": {"space_group": "Fd-3m", "a_b_c_Å": {"HSE06": [5.686, 5.686, 5.686], "DD-r²SCAN": [5.667, 5.667, 5.667], "r²SCAN": [5.676, 5.676, 5.676]}, "volume_per_atom_Å3": {"HSE06": 22.98, "DD-r²SCAN": 22.75, "r²SCAN": 22.86}, "bulk_modulus_GPa": {"HSE06": 72, "DD-r²SCAN": 74, "r²SCAN": 72}, "elastic_constants_in_HSE06_GPa": {"C11": 128, "C12": 44, "C44": 68}, "band_gap_eV": {"HSE06": 0.74, "DD-r²SCAN": 0.67, "r²SCAN": 0.43}, "gap_under_pressure_meV_per_GPa": {"HSE06": 51.2, "DD-r²SCAN": 48.4, "r²SCAN": 46.5}}, "states": [{"charge": 0, "net_spin_μB": 0, "structure_in_HSE06": {"point_group_within_0.04_Å": "3m", "in_words": "One P has 3 Ge at 2.38 Å, and lies on a site of Ge, which in the perfect crystal has 4 neighbours at a mean 2.46 Å. One H lies between the sites, with 1 Ge at 1.60 Å. One Ge has 1 H at 1.60 Å and 3 Ge at 2.43 Å, and lies 0.73 Å from a site of Ge, which in the perfect crystal has 4 neighbours at a mean 2.46 Å.", "nearest_atoms_Å": ["P 1.52 1.52 1.52", "Ge -0.30 -0.30 -0.30", "H -1.22 -1.22 -1.22", "Ge 2.94 2.94 0.23", "Ge 2.94 0.23 2.94", "Ge 0.23 2.94 2.94", "Ge -1.36 -1.36 1.62", "Ge 1.62 -1.36 -1.36", "Ge -1.36 1.62 -1.36"]}, "Bader_charges_and_volumes_in_HSE06": "P -0.64 e and 27.3 Å³; H -0.41 e and 6.3 Å³; Ge +0.30 e and 20.5 Å³", "elastic_dipole_eV": {"HSE06": [0.9, 0.9, 0.9, 1.7, 1.7, 1.7], "DD-r²SCAN": [1.2, 1.2, 1.2, 1.7, 1.7, 1.7], "r²SCAN": [1.2, 1.2, 1.2, 1.7, 1.7, 1.7]}, "relaxation_volume_Å3": {"HSE06": 1.9, "DD-r²SCAN": 2.6, "r²SCAN": 2.6}, "slopes_of_the_formation_energy": {"meV_per_%_of_biaxial_strain": {"(0 0 1), (0 1 0), (1 0 0)": {"HSE06": -11, "DD-r²SCAN": -15, "r²SCAN": -15}}, "meV_per_%_of_strain_under_uniaxial_stress": {"[1 1 0], [0 1 1], [1 0 1]": {"HSE06": -23, "DD-r²SCAN": -25, "r²SCAN": -24}, "[1 -1 0], [1 0 -1], [0 1 -1]": {"HSE06": 12, "DD-r²SCAN": 10, "r²SCAN": 9}}}}], "agreement_of_the_methods": "Each of the defect's volumes and slopes has 3 methods. Of the 4 that aren't close to zero, they agree on every sign, and their range is a median 24% of the largest size.", "series_in_HSE06": {"hydrostatic_pressure": {"volume_change_%": [-1.5, 0.0, 1.5], "pressure_GPa": [1.12, 0.0, -1.04], "band_gap_eV": [0.796, 0.74, 0.686], "charge_0": {"change_in_formation_energy_meV": [12, 0, -14], "mean_distance_from_P_to_its_3_nearest_Ge_Å": [2.375, 2.384, 2.392], "mean_distance_from_H_to_its_1_nearest_Ge_Å": [1.6, 1.598, 1.597]}}, "biaxial_strain_on_(0 0 1)_unless_another_is_named": {"strain_%": [-2.0, -1.0, 0.0, 1.0, 2.0], "stress_GPa": [-3.05, -1.47, 0.0, 1.36, 2.62], "volume_change_per_unit_strain": 1.3, "band_gap_eV": [0.714, 0.735, 0.74, 0.598, 0.45], "charge_0": {"change_in_formation_energy_meV": [11, 8, 0, -14, -33], "mean_distance_from_P_to_its_3_nearest_Ge_Å": [2.368, 2.376, 2.384, 2.392, 2.4], "mean_distance_from_H_to_its_1_nearest_Ge_Å": [1.601, 1.6, 1.598, 1.597, 1.596]}}, "uniaxial_stress_along_[1 1 0]_unless_another_is_named": {"strain_%": [-1.0, 0.0, 1.0], "stress_GPa": [-1.42, 0.0, 1.35], "volume_change_per_unit_strain": 0.64, "band_gap_eV": [0.639, 0.74, 0.615], "charge_0": {"direction": ["[1 -1 0]", null, "[1 1 0]"], "change_in_formation_energy_meV": [-13, 0, -26], "mean_distance_from_P_to_its_3_nearest_Ge_Å": [2.378, 2.384, 2.385], "mean_distance_from_H_to_its_1_nearest_Ge_Å": [1.598, 1.598, 1.596]}}}, "run_times": ["HSE06 relaxation and search for lower states of the perfect supercell, in the DFT code (256 atoms): 115 s on one H200.", "HSE06 relaxation and search for lower states, in the DFT code (257 atoms): 130 s on one H200.", "HSE06 relaxations and searches for lower states under strain of the perfect supercell, in the DFT code (256 atoms): 223 s on one H100.", "HSE06 relaxations and searches for lower states under strain of the perfect supercell, in the DFT code, 3 runs (256 atoms): 217 to 415 s each on one H200.", "HSE06 relaxations and searches for lower states under strain, in the DFT code (257 atoms): 918 s on one H200.", "DD-r²SCAN relaxation and search for lower states of the perfect supercell, in the DFT code (256 atoms): 132 s on one H200.", "DD-r²SCAN relaxation and search for lower states, in the DFT code (257 atoms): 141 s on one H200.", "r²SCAN relaxation and search for lower states of the perfect supercell, in the DFT code (256 atoms): 295 s on 32 vCPUs (AMD EPYC).", "r²SCAN relaxation and search for lower states, in the DFT code (257 atoms): 570 s on 32 vCPUs (AMD EPYC)."]}